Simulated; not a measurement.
{"material": "Ia-3 La₂O₃(110) on R-3m KTbS₂(10-11)", "family": "junctions of semiconductors and insulators", "design": {"substrate": "KTbS2", "film": "La2O3 Ia-3", "fit": 1}, "method": "One abrupt interface between two stoichiometric slabs in vacuum, at 0 K, with the film strained to the substrate. Indices are on the axes of each space group's standard setting. Each crystal was relaxed beforehand in r²SCAN+rVV10 in VASP. The learned potential PET-MAD ranked its faces and endings, and with D3 chose the arrangement, and but for magnetic metals and some other magnets set the film's thinning and inner displacements and each slab's far face, which DFT holds as they are. r²SCAN+rVV10 in our DFT code (PAW, 480 eV, dipole correction) relaxed up to 6 Å on each side of the interface, and the same atoms of each slab alone, for up to three pairs of endings. The values are those of the pair with the highest work of separation less the cost of its two cuts, which is the potential's less what the bare slabs gain in DFT. Band edges are those of the unstrained bulk crystals in HSE06, plus any spin–orbit shift from r²SCAN in VASP, lined up by the atoms' potentials in each slab's middle, and followed to the interface along any field there.", "check_against_measurements": {"summary": "The valence offsets were compared with published measurements on 103 pairs, whatever face was measured, and the conduction offsets on 40, many of them derived from measured gaps. They were 0.91 and 0.93 eV off (root mean square). Half of the valence offsets were within 0.38 eV, but 19 missed by over 1 eV, and the worst by 3.9 eV. Sorted afterwards, those with a face that is said to be made neutral by a partly filled plane, or with a warning of a field, did no better than predicting no change, and those with a gap of over 6 eV were about 1.2 eV off. The work and the dipole are unchecked. About a fifth of the library was added after this comparison: most of its magnets, ordered alloys and semimetals, every crystal of over 24 atoms, and those with Pr, Nd or a noble gas.", "properties": {"valence offset": {"bar": "missed, with a mean error in a change of 0.92 eV, against a bar of 0.35 and 1.76 for predicting no change", "least_change_taken_as_resolved": "0.95 eV"}, "conduction offset": {"bar": "missed, with a mean error in a change of 0.70 eV, against a bar of 0.35 and 1.42 for predicting no change", "least_change_taken_as_resolved": "0.95 eV"}}}, "known_limit": "Where our DFT code holds a lanthanide's 4f shell in the core, it uses pslibrary's PAW files with an added f projector. That projector was set by agreement with VASP, so a repeat in VASP isn't wholly independent.", "warnings": ["The 4f electrons of Tb are held in the core, as for a trivalent atom, by pslibrary's PAW files with an added f projector that was set by agreement with VASP.", "Only those faces of La₂O₃ that have small cells were tried, so it may have one of lower energy.", "Nothing tests how far the two crystals would react in time, or whether this interface could be grown. Other faces, endings or oxygen contents can give very different values."], "caution": "Some of these results are doubtful; see the notes after them.", "substrate": {"formula": "KTbS2", "space_group": "R-3m", "lattice_lengths_A": [4.038, 4.038, 21.829], "face": "(10-11)", "cells_in_the_ending": 2, "outer_planes_before_relaxing": "K, S₂ at 0.8 Å, Tb₂ at 1.7 Å, S₂ at 2.6 Å", "on_the_relaxed_bare_face": "each element's outermost atom lies at a depth of 0.0 Å for K, 0.9 Å for S and 1.9 Å for Tb", "hse06_gap_eV": 3.14, "r2scan_rvv10_gap_without_spin_orbit_coupling_eV": 2.6, "spin_orbit_coupling_included": true, "bare_ionisation_energy_eV": 5.08, "bare_electron_affinity_eV": 1.93}, "film": {"formula": "La2O3", "space_group": "Ia-3", "lattice_lengths_A": [11.335, 11.335, 11.335], "face": "(110)", "cells_in_the_ending": 1, "outer_planes_before_relaxing": "La₃O₄, LaO₂ at 0.4 Å, LaO₃ at 2.0 Å, La₃O₃ at 2.4 Å", "on_the_relaxed_bare_face": "each element's outermost atom lies at a depth of 0.0 Å for La and 0.1 Å for O", "note": "The lattice lengths are the unstrained crystal's, and the bare levels the strained film's.", "hse06_gap_eV": 4.91, "r2scan_rvv10_gap_without_spin_orbit_coupling_eV": 3.78, "spin_orbit_coupling_included": true, "bare_ionisation_energy_eV": 5.06, "bare_electron_affinity_eV": 0.15}, "fit": "2 cells of La₂O₃(110) on 6 of KTbS₂(10-11), with [1-11] along [2-31-1], in 178.6 Å² and 344 atoms; the film is strained by +1.6% and −3.2% in the plane and +0.8% along its normal", "values": {"valence_offset_eV": -1.65, "conduction_offset_eV": 0.12, "work_of_separation_J_per_m2": 0.75, "shortest_distance_across_A": 2.26, "interface_dipole_eV": -1.67, "alignment": "between types I and II, as the two conduction edges are nearly level"}, "standard_errors": {}, "definitions": {"valence_offset_eV": "The film's valence edge less the substrate's.", "conduction_offset_eV": "The film's conduction edge less the substrate's.", "work_of_separation_J_per_m2": "The energy to part the interface into two relaxed slabs, with the film still strained.", "shortest_distance_across_A": "The shortest distance between an atom of the substrate and one of the film.", "interface_dipole_eV": "How far joining raises the film's levels against the substrate's, from where a common vacuum level puts them."}, "search": ["the learned potential PET-MAD, with D3's dispersion, relaxed 32 placings of 2 pairs of endings, and has a work of separation of 0.79 J/m² for this one", "KTbS₂(10-11) is made neutral by a partly filled outer plane, and ends, before relaxing and in 2 cells of its face, in K, S₂ at 0.8 Å, Tb₂ at 1.7 Å, S₂ at 2.6 Å", "La₂O₃ ends, before relaxing and in one cell of its face, in La₃O₄, LaO₂ at 0.4 Å, LaO₃ at 2.0 Å, La₃O₃ at 2.4 Å", "the potential has no spin, and was given Y in place of Tb"], "other_endings": ["in the same DFT with La₂O₃ ending in LaO₃, La₃O₃ at 0.4 Å, La₃O₄ at 2.2 Å, LaO₂ at 2.5 Å, which ranks 0.14 J/m² behind: valence offset −0.55 eV, conduction offset +1.22 eV, dipole −0.43 eV and work of separation 0.61 J/m², with a bare ionisation energy of 5.19 eV for La₂O₃ and O–Tb nearest across (its joined cell's furthest atom, of K, moved 1.35 Å; less sure, for a rearranged joined cell)"], "bonding": "shortest distance across 2.26 Å (O–Tb, the film's atom first); contacts within 1.17 times their covalent radii and 0.7 Å of both atoms' shortest: O–Tb 2.8 per nm² at 2.26–2.30 Å, O–K 2.2 per nm² at 2.60–2.84 Å, La–S 4.5 per nm² at 2.74–3.46 Å, La–K 0.6 per nm² at 3.10 Å", "structure": {"cell_A": [[-6.057, -7.369, 0.0], [12.115, -14.738, 0.0], [0.0, 0.0, 53.76]], "symbols": "K S S Tb Tb S S K K S S Tb Tb S S K K S S Tb Tb S S K K S S Tb Tb S S K K S S Tb Tb S S K K S S Tb Tb S S K K S S Tb Tb S S K K S S Tb Tb S S K K S S Tb Tb S S K K S S Tb Tb S S K K S S Tb Tb S S K K S S Tb Tb S S K K S S Tb Tb S S K K S S Tb Tb S S K K S S Tb Tb S S K K S S Tb Tb S S K K S S Tb Tb S S K K S S Tb Tb S S K O La O O La La O O La O La O O O La La O O O La O La O O La La O O La O La O O O La La O O O La O La O O La La O O La O La O O O La La O O O La O La O O La La O O La O La O O O La La O O O La O La O O La La O O La O La O O O La La O O O La O La O O La La O O La O La O O O La La O O O La O La O O La La O O La O La O O O La La O O O La O La O O La La O O La O La O O O La La O O O La O La O O La La O O La O La O O O La La O O O La O La O O La La O O La O La O O O La La O O O La", "substrate_atoms": 144, "positions_from_the_learned_potential_A": [[-2.04, -10.41, 6.8], [-0.03, -8.29, 7.67], [-4.0, -8.23, 7.63], [2.0, -6.96, 8.7], [0.01, -14.25, 8.75], [4.02, -5.09, 9.43], [2.04, -12.53, 9.49], [0.04, -10.2, 10.2], [1.98, -2.81, 10.18], [2.03, -7.87, 11.19], [-2.03, -7.87, 11.2], [4.04, -6.14, 12.02], [2.02, -13.53, 12.03], [0.0, -11.89, 12.93], [2.02, -4.52, 12.93], [2.02, -9.58, 13.74], [-2.02, -9.58, 13.74], [4.04, -7.28, 14.55], [2.02, -14.65, 14.55], [0.0, -12.99, 15.47], [2.02, -5.62, 15.47], [2.02, -11.34, 16.38], [-2.02, -11.34, 16.38], [-4.04, -9.03, 17.2], [0.0, -9.03, 17.2], [-0.0, -14.09, 18.01], [2.02, -6.72, 18.01], [2.02, -12.44, 18.92], [4.04, -5.07, 18.92], [2.02, -3.41, 19.84], [0.0, -10.78, 19.84], [-2.02, -8.48, 20.65], [2.02, -8.48, 20.65], [2.02, -13.54, 21.46], [4.04, -6.17, 21.46], [1.97, -4.49, 22.43], [-0.02, -11.87, 22.36], [-2.04, -10.24, 23.29], [2.03, -10.28, 23.23], [0.08, -7.94, 24.09], [-4.08, -7.93, 24.17], [1.87, -5.57, 25.05], [0.03, -13.08, 24.8], [-2.05, -11.48, 25.8], [2.09, -11.5, 25.78], [0.11, -9.91, 26.55], [-3.94, -9.75, 26.88], [6.01, -7.4, 27.24], [8.05, -17.78, 6.8], [10.06, -15.66, 7.67], [6.09, -15.6, 7.63], [6.04, -21.7, 8.7], [-2.0, -6.88, 8.75], [-4.06, -5.09, 9.43], [0.02, -5.16, 9.49], [-1.98, -2.83, 10.2], [6.02, -17.55, 10.18], [0.01, -0.5, 11.19], [8.07, -15.24, 11.2], [-4.04, -6.14, 12.02], [0.0, -6.16, 12.03], [-2.02, -4.52, 12.93], [6.06, -19.26, 12.93], [0.0, -2.21, 13.74], [8.08, -16.95, 13.74], [-4.04, -7.28, 14.55], [-0.0, -7.28, 14.55], [-2.02, -5.62, 15.47], [6.06, -20.36, 15.47], [0.0, -3.97, 16.38], [8.08, -18.7, 16.38], [6.06, -16.4, 17.2], [10.1, -16.4, 17.2], [-2.02, -6.72, 18.01], [6.06, -21.46, 18.01], [0.0, -5.07, 18.92], [-4.04, -5.07, 18.92], [6.06, -18.15, 19.84], [-2.02, -3.41, 19.84], [8.08, -15.84, 20.65], [0.0, -1.11, 20.65], [-0.0, -6.17, 21.46], [-4.04, -6.17, 21.46], [6.09, -19.25, 22.44], [-2.02, -4.5, 22.45], [8.06, -17.67, 23.31], [-0.02, -2.84, 23.32], [10.07, -15.2, 24.05], [6.13, -15.36, 23.96], [6.05, -20.4, 25.33], [-2.02, -5.56, 25.07], [8.1, -18.68, 26.14], [-0.1, -3.74, 26.07], [10.01, -16.82, 26.45], [6.05, -16.9, 26.54], [-1.66, -7.81, 27.01], [6.03, -10.41, 6.8], [1.98, -15.66, 7.67], [4.07, -8.23, 7.63], [4.02, -14.33, 8.7], [8.09, -14.25, 8.75], [6.04, -12.46, 9.43], [10.12, -12.53, 9.49], [8.12, -10.2, 10.2], [4.0, -10.18, 10.18], [4.05, -15.24, 11.19], [6.05, -7.87, 11.2], [6.06, -13.51, 12.02], [10.1, -13.53, 12.03], [8.08, -11.89, 12.93], [4.04, -11.89, 12.93], [4.04, -16.95, 13.74], [6.06, -9.58, 13.74], [6.06, -14.65, 14.55], [10.1, -14.65, 14.55], [8.08, -12.99, 15.47], [4.04, -12.99, 15.47], [4.04, -18.7, 16.38], [6.06, -11.34, 16.38], [4.04, -9.03, 17.2], [2.02, -16.4, 17.2], [8.08, -14.09, 18.01], [4.04, -14.09, 18.01], [10.1, -12.44, 18.92], [6.06, -12.44, 18.92], [4.04, -10.78, 19.84], [8.08, -10.78, 19.84], [6.06, -8.48, 20.65], [4.04, -15.84, 20.65], [10.1, -13.54, 21.46], [6.06, -13.54, 21.46], [4.0, -11.9, 22.3], [8.14, -11.9, 22.35], [6.07, -10.16, 23.01], [4.07, -17.7, 23.32], [2.17, -15.24, 23.91], [3.89, -7.84, 24.0], [4.18, -13.0, 24.83], [8.02, -12.95, 25.06], [6.07, -11.08, 25.37], [4.01, -18.64, 26.11], [1.93, -16.89, 26.27], [4.04, -9.64, 26.36], [5.86, -13.92, 27.2], [5.44, -17.57, 46.96], [6.48, -12.8, 46.96], [7.83, -10.9, 46.91], [0.23, -13.48, 46.8], [3.95, -19.31, 46.65], [2.43, -13.87, 46.71], [4.72, -14.28, 46.77], [2.95, -9.4, 46.37], [7.46, -18.52, 46.5], [8.37, -13.79, 46.34], [4.97, -16.12, 45.19], [2.28, -12.39, 45.02], [5.85, -11.87, 44.95], [2.59, -15.31, 44.98], [7.46, -10.01, 44.79], [9.0, -15.53, 44.89], [5.41, -8.75, 44.68], [3.76, -18.17, 44.63], [7.16, -17.02, 44.67], [3.78, -10.57, 44.56], [8.48, -13.93, 43.1], [2.66, -13.87, 43.0], [4.91, -14.95, 43.02], [6.01, -20.14, 42.87], [7.75, -18.46, 42.78], [6.25, -12.97, 42.79], [0.42, -13.12, 42.72], [7.56, -10.98, 42.56], [9.83, -12.04, 42.56], [4.01, -12.02, 42.48], [8.68, -15.29, 41.03], [5.34, -8.9, 40.96], [2.67, -15.03, 40.92], [7.06, -17.14, 40.87], [5.01, -15.86, 40.77], [3.48, -10.38, 40.8], [3.85, -17.91, 40.69], [6.66, -14.02, 40.63], [10.24, -13.57, 40.63], [7.56, -9.71, 40.54], [3.94, -11.99, 39.08], [4.94, -7.37, 39.02], [9.41, -16.41, 39.0], [7.7, -11.37, 38.83], [2.46, -13.87, 38.77], [3.98, -19.41, 38.77], [6.31, -20.07, 38.71], [4.6, -15.02, 38.53], [6.04, -13.01, 38.51], [0.99, -15.76, 38.46], [3.42, -10.67, 36.99], [3.77, -17.87, 36.9], [7.35, -17.4, 36.91], [10.17, -13.52, 36.84], [9.0, -15.57, 36.76], [7.5, -10.0, 36.74], [6.96, -14.28, 36.66], [2.26, -12.73, 36.61], [5.64, -11.48, 36.57], [5.33, -16.14, 36.51], [0.9, -15.75, 35.03], [4.18, -19.4, 34.96], [3.41, -9.42, 34.94], [4.51, -14.62, 34.83], [6.25, -12.95, 34.73], [7.76, -18.48, 34.73], [7.99, -11.29, 34.62], [9.09, -16.48, 34.52], [2.27, -13.88, 34.49], [5.54, -17.52, 34.42], [7.18, -9.82, 32.94], [6.89, -14.52, 32.94], [10.27, -13.32, 32.85], [5.53, -11.65, 32.79], [3.46, -10.37, 32.78], [4.97, -15.94, 32.76], [2.3, -12.39, 32.61], [5.13, -8.52, 32.62], [2.62, -15.39, 32.56], [9.12, -15.34, 32.46], [5.25, -17.65, 31.09], [6.51, -13.07, 31.01], [8.02, -11.11, 31.11], [0.15, -13.13, 30.64], [4.06, -19.64, 30.62], [2.48, -13.97, 30.71], [4.75, -14.55, 30.72], [3.0, -9.45, 30.58], [7.52, -18.42, 30.42], [8.62, -14.01, 30.44], [4.83, -16.43, 29.1], [2.16, -12.06, 27.98], [5.84, -12.0, 28.94], [2.6, -15.66, 29.29], [7.53, -10.24, 28.96], [9.07, -15.59, 28.77], [5.56, -9.0, 29.28], [3.79, -18.63, 28.36], [7.07, -16.27, 29.48], [3.94, -10.7, 28.87], [2.41, -6.51, 46.96], [-2.61, -9.11, 46.96], [-1.26, -7.22, 46.91], [9.31, -17.16, 46.8], [0.92, -8.26, 46.65], [-0.6, -2.82, 46.71], [1.69, -3.23, 46.77], [5.98, -20.45, 46.37], [4.43, -7.47, 46.5], [-0.72, -10.11, 46.34], [1.94, -5.06, 45.19], [-0.74, -1.33, 45.02], [-3.24, -8.19, 44.95], [-0.44, -4.26, 44.98], [-1.62, -6.33, 44.79], [-0.09, -11.85, 44.89], [-3.68, -5.07, 44.68], [0.73, -7.12, 44.63], [4.13, -5.96, 44.67], [-5.3, -6.89, 44.56], [-0.61, -10.25, 43.1], [-0.37, -2.81, 43.0], [1.88, -3.9, 43.02], [2.99, -9.08, 42.87], [4.72, -7.41, 42.78], [-2.83, -9.29, 42.79], [9.5, -16.8, 42.72], [-1.52, -7.29, 42.56], [0.75, -8.35, 42.56], [-5.08, -8.33, 42.48], [-0.41, -11.61, 41.03], [-3.75, -5.21, 40.96], [-0.36, -3.97, 40.92], [4.03, -6.09, 40.87], [1.98, -4.81, 40.77], [6.51, -21.43, 40.8], [0.82, -6.86, 40.69], [-2.43, -10.34, 40.63], [1.16, -9.89, 40.63], [-1.52, -6.02, 40.54], [-5.15, -8.31, 39.08], [7.97, -18.42, 39.02], [0.32, -12.73, 39.0], [-1.38, -7.69, 38.83], [-0.57, -2.82, 38.77], [0.95, -8.35, 38.77], [3.29, -9.01, 38.71], [1.57, -3.97, 38.53], [-3.04, -9.32, 38.51], [-2.04, -4.7, 38.46], [-5.67, -6.99, 36.99], [0.74, -6.81, 36.9], [4.32, -6.35, 36.91], [1.08, -9.84, 36.84], [-0.09, -11.88, 36.76], [-1.58, -6.32, 36.74], [-2.13, -10.6, 36.66], [-0.77, -1.67, 36.61], [-3.44, -7.8, 36.57], [2.3, -5.09, 36.51], [-2.13, -4.7, 35.03], [1.15, -8.34, 34.96], [6.44, -20.47, 34.94], [1.48, -3.56, 34.83], [-2.84, -9.27, 34.73], [4.73, -7.42, 34.73], [-1.1, -7.6, 34.62], [0.0, -12.8, 34.52], [-0.76, -2.82, 34.49], [2.51, -6.46, 34.42], [-1.92, -6.03, 33.05], [-2.25, -10.71, 32.86], [1.14, -9.52, 32.89], [-3.55, -7.91, 32.82], [6.57, -21.35, 32.66], [1.97, -4.82, 32.65], [-0.65, -1.33, 32.64], [8.16, -19.46, 32.55], [-0.35, -4.32, 32.42], [-0.03, -11.49, 32.5], [2.52, -6.35, 30.82], [-2.64, -9.08, 30.91], [-1.12, -7.15, 31.2], [9.48, -17.14, 30.61], [0.92, -8.2, 30.65], [-0.33, -2.56, 30.59], [1.88, -3.48, 30.54], [6.32, -20.44, 30.4], [4.59, -7.5, 30.64], [-0.54, -10.09, 30.44], [1.94, -5.07, 28.75], [11.35, -15.43, 29.33], [-3.21, -7.45, 29.26], [-0.24, -4.18, 28.3], [-1.63, -5.73, 29.34], [-0.02, -11.6, 28.8], [-3.87, -4.77, 28.22], [0.31, -6.82, 28.85], [4.17, -5.12, 27.81], [-5.18, -6.86, 28.34]], "relaxed_positions_A": [[-2.04, -10.41, 6.8], [-0.03, -8.29, 7.67], [-4.0, -8.23, 7.63], [2.0, -6.96, 8.7], [0.01, -14.25, 8.75], [4.02, -5.09, 9.43], [2.04, -12.53, 9.49], [0.04, -10.2, 10.2], [1.98, -2.81, 10.18], [2.03, -7.87, 11.19], [-2.03, -7.87, 11.2], [4.04, -6.14, 12.02], [2.02, -13.53, 12.03], [0.0, -11.89, 12.93], [2.02, -4.52, 12.93], [2.02, -9.58, 13.74], [-2.02, -9.58, 13.74], [4.04, -7.28, 14.55], [2.02, -14.65, 14.55], [0.0, -12.99, 15.47], [2.02, -5.62, 15.47], [2.02, -11.34, 16.38], [-2.02, -11.34, 16.38], [-4.04, -9.03, 17.2], [0.0, -9.03, 17.2], [0.0, -14.09, 18.01], [2.02, -6.72, 18.01], [2.02, -12.44, 18.92], [4.04, -5.07, 18.92], [2.02, -3.41, 19.84], [0.0, -10.78, 19.84], [-2.02, -8.48, 20.65], [2.02, -8.48, 20.65], [2.02, -13.54, 21.46], [4.04, -6.17, 21.46], [1.96, -4.49, 22.43], [-0.02, -11.87, 22.36], [-2.04, -10.23, 23.3], [2.03, -10.27, 23.24], [0.07, -7.93, 24.1], [-4.09, -7.92, 24.19], [1.85, -5.56, 25.08], [0.03, -13.08, 24.82], [-2.06, -11.48, 25.81], [2.09, -11.51, 25.79], [0.1, -9.9, 26.56], [-3.94, -9.74, 26.91], [6.07, -7.39, 27.28], [8.05, -17.78, 6.8], [10.06, -15.66, 7.67], [6.09, -15.6, 7.63], [6.04, -21.7, 8.7], [-2.0, -6.88, 8.75], [-4.06, -5.09, 9.43], [0.02, -5.16, 9.49], [-1.98, -2.83, 10.2], [6.02, -17.55, 10.18], [0.01, -0.5, 11.19], [8.07, -15.24, 11.2], [-4.04, -6.14, 12.02], [0.0, -6.16, 12.03], [-2.02, -4.52, 12.93], [6.06, -19.26, 12.93], [0.0, -2.21, 13.74], [8.08, -16.95, 13.74], [-4.04, -7.28, 14.55], [0.0, -7.28, 14.55], [-2.02, -5.62, 15.47], [6.06, -20.36, 15.47], [0.0, -3.97, 16.38], [8.08, -18.7, 16.38], [6.06, -16.4, 17.2], [10.1, -16.4, 17.2], [-2.02, -6.72, 18.01], [6.06, -21.46, 18.01], [0.0, -5.07, 18.92], [-4.04, -5.07, 18.92], [6.06, -18.15, 19.84], [-2.02, -3.41, 19.84], [8.08, -15.84, 20.65], [0.0, -1.11, 20.65], [0.0, -6.17, 21.46], [-4.04, -6.17, 21.46], [6.09, -19.23, 22.41], [-2.02, -4.49, 22.46], [8.06, -17.66, 23.32], [-0.02, -2.83, 23.33], [10.08, -15.18, 24.05], [6.12, -15.35, 23.95], [6.05, -20.44, 25.44], [-2.02, -5.55, 25.09], [8.08, -18.66, 26.15], [-0.11, -3.72, 26.1], [9.98, -16.8, 26.44], [6.03, -16.89, 26.52], [-1.65, -7.8, 27.05], [6.03, -10.41, 6.8], [1.98, -15.66, 7.67], [4.07, -8.23, 7.63], [4.02, -14.33, 8.7], [8.09, -14.25, 8.75], [6.04, -12.46, 9.43], [10.12, -12.53, 9.49], [8.12, -10.2, 10.2], [4.0, -10.18, 10.18], [4.05, -15.24, 11.19], [6.05, -7.87, 11.2], [6.06, -13.51, 12.02], [10.1, -13.53, 12.03], [8.08, -11.89, 12.93], [4.04, -11.89, 12.93], [4.04, -16.95, 13.74], [6.06, -9.58, 13.74], [6.06, -14.65, 14.55], [10.1, -14.65, 14.55], [8.08, -12.99, 15.47], [4.04, -12.99, 15.47], [4.04, -18.7, 16.38], [6.06, -11.34, 16.38], [4.04, -9.03, 17.2], [2.02, -16.4, 17.2], [8.08, -14.09, 18.01], [4.04, -14.09, 18.01], [10.1, -12.44, 18.92], [6.06, -12.44, 18.92], [4.04, -10.78, 19.84], [8.08, -10.78, 19.84], [6.06, -8.48, 20.65], [4.04, -15.84, 20.65], [10.1, -13.54, 21.46], [6.06, -13.54, 21.46], [4.0, -11.9, 22.3], [8.15, -11.9, 22.35], [6.06, -10.15, 23.02], [4.07, -17.69, 23.32], [2.18, -15.24, 23.9], [3.88, -7.83, 24.02], [4.19, -13.01, 24.87], [8.03, -12.93, 25.05], [6.07, -11.06, 25.37], [4.01, -18.63, 26.13], [1.94, -16.88, 26.27], [4.03, -9.63, 26.39], [6.03, -13.94, 27.19], [5.44, -17.56, 47.01], [6.48, -12.79, 47.01], [7.83, -10.89, 46.95], [0.23, -13.47, 46.85], [3.95, -19.3, 46.7], [2.43, -13.86, 46.76], [4.72, -14.27, 46.82], [2.95, -9.39, 46.42], [7.46, -18.51, 46.55], [8.37, -13.78, 46.38], [4.97, -16.11, 45.24], [2.28, -12.38, 45.07], [5.85, -11.86, 45.0], [2.59, -15.3, 45.02], [7.46, -10.0, 44.84], [9.0, -15.52, 44.94], [5.41, -8.74, 44.72], [3.76, -18.16, 44.68], [7.16, -17.01, 44.72], [3.78, -10.56, 44.61], [8.48, -13.92, 43.15], [2.66, -13.86, 43.04], [4.91, -14.94, 43.07], [6.02, -20.13, 42.91], [7.75, -18.45, 42.83], [6.26, -12.96, 42.84], [0.42, -13.11, 42.77], [7.56, -10.97, 42.61], [9.83, -12.03, 42.6], [4.01, -12.01, 42.52], [8.68, -15.28, 41.08], [5.34, -8.89, 41.01], [2.67, -15.02, 40.97], [7.06, -17.13, 40.92], [5.01, -15.85, 40.82], [3.48, -10.37, 40.85], [3.85, -17.9, 40.74], [6.66, -14.01, 40.68], [10.24, -13.56, 40.68], [7.56, -9.7, 40.59], [3.94, -11.98, 39.12], [4.94, -7.36, 39.07], [9.41, -16.4, 39.05], [7.7, -11.36, 38.87], [2.46, -13.86, 38.82], [3.98, -19.4, 38.82], [6.31, -20.06, 38.76], [4.6, -15.01, 38.58], [6.04, -13.0, 38.56], [0.99, -15.75, 38.51], [3.42, -10.66, 37.04], [3.77, -17.86, 36.95], [7.35, -17.39, 36.96], [10.17, -13.51, 36.88], [9.0, -15.56, 36.81], [7.5, -9.99, 36.78], [6.96, -14.27, 36.71], [2.26, -12.72, 36.66], [5.65, -11.47, 36.62], [5.33, -16.13, 36.55], [0.9, -15.74, 35.08], [4.18, -19.39, 35.01], [3.41, -9.41, 34.98], [4.51, -14.61, 34.88], [6.25, -12.94, 34.77], [7.76, -18.47, 34.78], [7.99, -11.28, 34.67], [9.09, -16.47, 34.57], [2.27, -13.87, 34.54], [5.54, -17.51, 34.47], [7.18, -9.82, 32.97], [6.89, -14.51, 32.97], [10.26, -13.29, 32.89], [5.52, -11.64, 32.84], [3.46, -10.34, 32.8], [4.97, -15.92, 32.78], [2.29, -12.37, 32.65], [5.13, -8.49, 32.64], [2.62, -15.38, 32.61], [9.14, -15.32, 32.49], [5.25, -17.61, 31.09], [6.52, -13.06, 31.04], [8.01, -11.09, 31.12], [0.12, -13.11, 30.66], [4.06, -19.6, 30.65], [2.47, -13.95, 30.75], [4.73, -14.52, 30.75], [2.99, -9.48, 30.59], [7.5, -18.39, 30.41], [8.62, -13.99, 30.47], [4.81, -16.37, 29.1], [2.13, -12.08, 28.0], [5.85, -12.01, 28.93], [2.56, -15.65, 29.33], [7.52, -10.24, 28.95], [9.11, -15.59, 28.81], [5.54, -9.04, 29.3], [3.78, -18.59, 28.39], [7.07, -16.23, 29.47], [3.94, -10.76, 28.88], [2.41, -6.5, 47.01], [-2.61, -9.1, 47.01], [-1.26, -7.21, 46.95], [9.31, -17.15, 46.85], [0.92, -8.25, 46.7], [-0.6, -2.81, 46.76], [1.69, -3.22, 46.82], [5.98, -20.44, 46.42], [4.43, -7.46, 46.55], [-0.72, -10.1, 46.38], [1.94, -5.05, 45.24], [-0.74, -1.32, 45.07], [-3.24, -8.18, 45.0], [-0.44, -4.25, 45.02], [-1.62, -6.32, 44.84], [-0.09, -11.84, 44.94], [-3.68, -5.06, 44.72], [0.73, -7.11, 44.68], [4.13, -5.95, 44.72], [-5.3, -6.88, 44.61], [-0.61, -10.24, 43.15], [-0.37, -2.8, 43.04], [1.88, -3.89, 43.07], [2.99, -9.07, 42.91], [4.72, -7.4, 42.83], [-2.83, -9.28, 42.84], [9.5, -16.79, 42.77], [-1.52, -7.28, 42.61], [0.75, -8.34, 42.6], [-5.08, -8.32, 42.52], [-0.41, -11.6, 41.08], [-3.75, -5.2, 41.01], [-0.35, -3.96, 40.97], [4.03, -6.08, 40.92], [1.98, -4.8, 40.82], [6.51, -21.42, 40.85], [0.82, -6.85, 40.74], [-2.43, -10.33, 40.68], [1.16, -9.88, 40.68], [-1.52, -6.01, 40.59], [-5.15, -8.3, 39.12], [7.97, -18.41, 39.07], [0.32, -12.72, 39.05], [-1.38, -7.68, 38.87], [-0.57, -2.81, 38.82], [0.95, -8.34, 38.82], [3.29, -9.0, 38.76], [1.57, -3.96, 38.58], [-3.04, -9.31, 38.56], [-2.04, -4.69, 38.51], [-5.67, -6.98, 37.04], [0.74, -6.8, 36.95], [4.32, -6.34, 36.96], [1.08, -9.83, 36.88], [-0.09, -11.87, 36.81], [-1.58, -6.31, 36.78], [-2.13, -10.59, 36.71], [-0.77, -1.66, 36.66], [-3.44, -7.79, 36.62], [2.3, -5.08, 36.55], [-2.13, -4.69, 35.08], [1.15, -8.33, 35.01], [6.44, -20.46, 34.98], [1.48, -3.55, 34.88], [-2.84, -9.26, 34.77], [4.73, -7.41, 34.78], [-1.1, -7.59, 34.67], [0.0, -12.79, 34.57], [-0.76, -2.81, 34.54], [2.52, -6.45, 34.47], [-1.94, -6.02, 33.08], [-2.25, -10.7, 32.91], [1.14, -9.5, 32.93], [-3.56, -7.9, 32.85], [6.57, -21.32, 32.68], [1.98, -4.8, 32.69], [-0.65, -1.31, 32.68], [8.16, -19.44, 32.58], [-0.34, -4.31, 32.48], [-0.02, -11.48, 32.52], [2.52, -6.37, 30.85], [-2.63, -9.07, 30.95], [-1.12, -7.14, 31.24], [9.47, -17.13, 30.63], [0.91, -8.19, 30.68], [-0.33, -2.57, 30.62], [1.88, -3.49, 30.58], [6.32, -20.4, 30.43], [4.59, -7.52, 30.64], [-0.54, -10.09, 30.46], [1.93, -5.07, 28.77], [11.38, -15.41, 29.38], [-3.2, -7.46, 29.28], [-0.24, -4.14, 28.35], [-1.64, -5.73, 29.35], [-0.04, -11.6, 28.8], [-3.88, -4.74, 28.25], [0.3, -6.82, 28.87], [4.16, -5.13, 27.83], [-5.17, -6.84, 28.34]], "largest_force_eV_per_A": 0.017}, "notes_on_the_results": {"warnings": ["KTbS₂'s bare levels, and so the dipole, are those of its partly filled plane, and may be far from a real surface's. So may the line-up, where the crystals hardly bond.", "The joined cell has rearranged, moving an atom of K in KTbS₂ by 2.2 Å and an atom of O in La₂O₃ by 1.2 Å, and another search could end elsewhere."]}, "run_times": ["structure search with the learned potential PET-MAD and D3 (344 atoms): 720 s on 16 vCPUs (Intel Xeon).", "r²SCAN+rVV10 potentials and edges of a bulk crystal in our DFT code, 2 runs (4 to 40 atoms): 4 to 14 s each on 16 vCPUs (AMD EPYC).", "HSE06 band edges of a bulk crystal in our DFT code (4 atoms): 38 s on 16 vCPUs (Intel Xeon).", "HSE06 band edges of a bulk crystal in our DFT code (40 atoms): 18 s on 60 vCPUs (AMD EPYC).", "r²SCAN+rVV10 relaxation of a slab in our DFT code, 2 runs (344 atoms): 1,036 to 1,566 s each on 60 vCPUs (Intel Xeon).", "r²SCAN+rVV10 single point of a slab in our DFT code, 2 runs (344 atoms): 265 to 377 s each on 60 vCPUs (Intel Xeon).", "r²SCAN+rVV10 relaxation of a slab in our DFT code, 3 runs (144 to 200 atoms): 200 to 882 s each on 16 vCPUs (AMD EPYC).", "r²SCAN+rVV10 single point of a slab in our DFT code, 3 runs (144 to 200 atoms): 159 to 327 s each on 16 vCPUs (AMD EPYC, Intel Xeon)."]}